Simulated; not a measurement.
{"formula": "Sr3Sc2IrO9", "space_group": "P-3m1", "property": "effective masses", "method": {"name": "r²SCAN without spin–orbit coupling or phonons, as the bare bands' conductivity masses, averaged over each edge's carriers at 300 K", "program": "The DFT code and BoltzTraP2 26.3.1", "known_error": "We have no test on magnets or on bands as narrow as its holes', whose masses depend strongly on the functional, and whose real carriers often hop as small polarons."}, "notes": ["A carrier's mass is the harmonic mean over directions.", "The distance to the next band is the least at one k-point, among the states within 0.1 eV of the edge.", "The masses are averaged over magnetic domains.", "Spin–orbit coupling on its heavy atoms can change the masses markedly.", "The moments are held in their order, which a real crystal may have lost at 300 K. Another order, even of nearly the same energy, can halve or double a heavy mass.", "Values are capped at 50 mₑ. A heavier mass is only rough, and the interpolation's noise can make it far too light.", "The remaining notes are on the crystal's structure and ground state.", "With spin–orbit coupling a gap in r²SCAN is usually too narrow, so it needn't be nearer the real one than the gap without.", "The magnetic orders were compared without spin–orbit coupling, which is strong on Ir, and can change which is lowest.", "r²SCAN can choose the wrong magnetic order, or give one to a crystal that really has none."], "caution": "Some of these results are doubtful; see the notes after them.", "structure": {"cell": {"a": 5.705, "c": 6.979}, "sites": [["Sr", "1a", 0, 0, 0], ["Sr", "2d", "1/3", "2/3", 0.3161], ["Sc", "2d", "1/3", "2/3", 0.8386], ["Ir", "1b", 0, 0, 0.5], ["O", "3e", 0.5, 0, 0], ["O", "6i", 0.1591, 0.8409, 0.6572]], "relaxed_in": "r²SCAN", "starting_structure": "a guess, made by putting other elements into another crystal's structure, and relaxing or resizing it with learned potentials"}, "values": {"electron_mass_mₑ": 1.7, "electron_masses_by_direction_mₑ": {"in the ab plane": 1.1, "along c": "over 50"}, "electron_density_of_states_mass_mₑ": 5.3, "effective_density_of_conduction_states_at_300_K_per_cm3": 3.1e+20, "distance_to_the_next_conduction_band_of_its_spin_eV": 0.16, "hole_mass_mₑ": 3.1, "hole_masses_by_direction_mₑ": {"in the ab plane": 2.5, "along c": 5.4}, "hole_density_of_states_mass_mₑ": 4.6, "effective_density_of_valence_states_at_300_K_per_cm3": 2.5e+20, "distance_to_the_next_valence_band_of_its_spin_eV": 0.09}, "ground_state": {"method": "r²SCAN", "program": "dft", "energy_above_hull_meV_per_atom": 0, "magnetic_order": "antiferromagnetic"}, "notes_on_the_results": {"notes": ["Electrons: 1.12 mₑ in the ab plane and 140 along c, with a harmonic mean of 1.67. Their density-of-states mass, with all bands and valleys, is 5.29 mₑ. At the edge's own wavevector, the next band of its spin lies 0.40 eV higher. Among the states within 0.1 eV of the edge, that vertical distance falls to about 0.16 eV.", "The gap of these bands, 0.68 eV, is well under HSE06's, 1.64, so their edges may be other states than the real ones, or have other shapes.", "The magnetic cell is twice as large as the crystal's primitive cell. That folds the bands, so the next band can be the same one, brought from another wavevector.", "The remaining notes are on the crystal's structure and ground state.", "Without a U, the gap in r²SCAN of a compound with moments on an open d shell can be several times too narrow."]}, "run_times": {"this_property": ["r²SCAN single point with band energies, 6 runs (30 atoms, 96 k-points, spin-polarised): from 19 s (bands at 1 k-point) to 88 s (bands at 320 k-points) on 16 vCPUs (AMD EPYC), summing to 5.8 min.", "BoltzTraP2, band interpolation and Boltzmann transport (30 atoms, 18 bands, 548 irreducible k-points): 8 s on 4 vCPUs (AMD EPYC).", "Together these used 93 vCPU-minutes."]}}